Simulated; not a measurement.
{"material": "P2₁/m MoTe₂(001) on I4/mmm Cs₂HgO₂(110)", "family": "metals on semiconductors and insulators", "design": {"substrate": "Cs2HgO2", "film": "MoTe2 P2_1/m", "fit": 1}, "method": "One abrupt interface between two stoichiometric slabs in vacuum, at 0 K, with the film strained to the substrate. Indices are on the axes of each space group's standard setting. Each crystal was relaxed beforehand in r²SCAN+rVV10 in VASP. The learned potential PET-MAD ranked its faces and endings, and with D3 chose the arrangement, and but for magnetic metals and some other magnets set the film's thinning and inner displacements and each slab's far face, which DFT holds as they are. r²SCAN+rVV10 in our DFT code (PAW, 480 eV, dipole correction) relaxed up to 6 Å on each side of the interface, and the same atoms of each slab alone, for up to three pairs of endings. The values are those of the pair with the highest work of separation less the cost of its two cuts, which is the potential's less what the bare slabs gain in DFT. Band edges are those of the unstrained bulk crystals in HSE06, plus any spin–orbit shift from r²SCAN in VASP, lined up by the atoms' potentials in each slab's middle, and followed to the interface along any field there.", "check_against_measurements": {"summary": "The barriers were compared with published measurements on 249 pairs, whatever face was measured and with a pair's two barriers related by its measured gap, and were 0.45 eV off for electrons and 0.53 for holes (root mean square), with the largest misses on wide gaps. Their differences between two substrates under one metal beat predicting none, though for electrons only narrowly without the gaps of over 5 eV, but those between two metals on one substrate didn't: they were 0.44 eV off against 0.38, though 70% of those measured at 0.2 eV or more had the right sign. The works were compared with those of 62 pairs, mostly from liquid drops on ceramics or glass and then raised by 28% (the median by which the solid metals' calculated surface energies exceed their liquids' measured surface tensions), and were 0.76 J/m² too high on average, most of all on nitrides, SiC and diamond, and their differences were worse than predicting none (1.04 against 0.54 J/m²). The dipole is unchecked. Where two metals' barriers were calculated to differ by 0.65 eV or more, the measured difference was typically a third of that, so a ranking of metals is the calculation's, and may not hold in real contacts. The 25 electron barriers that were calculated at 0.6 eV or less, with 1.5 eV or more for holes, were 0.5 eV too low on average. About a fifth of the library was added after this comparison: most of its magnets, ordered alloys and semimetals, every crystal of over 24 atoms, and those with Pr, Nd or a noble gas. Eleven electron barriers with those metals, seven of them Cr's, were then 0.77 eV off, or 0.43 without Cr on BN, which was 2.2 eV too low. Three more were stopped unfinished.", "properties": {"electron barrier": {"bar": "missed, with an error in a change of substrate of 0.63 eV, against a bar of 0.40 and 1.31 for predicting no change", "least_change_taken_as_resolved": "0.65 eV"}, "hole barrier": {"bar": "missed, with an error in a change of substrate of 0.80 eV, against a bar of 0.40 and 1.71 for predicting no change", "least_change_taken_as_resolved": "0.8 eV"}}, "failed": {"a barrier's change between two metals on one substrate": "an error of 0.44 eV, against a bar of 0.40 and 0.38 for predicting no change", "work of separation": "an error in a change of 1.04 J/m², against a bar of 0.45 and 0.54 for predicting no change"}}, "known_limit": "Against measurements of liquid metals on crystals with a gap, this method's works of separation did worse than predicting no change. They are those of ideal, clean faces, and can be many times the measured ones, above all on diamond, SiC and nitrides. Our DFT code often warns that a k-mesh, which is shifted off Γ, lacks the crystal's symmetry. For 107 bulk crystals with that warning, the HSE06 gaps were within 0.1 eV of VASP's. Its effect on the slabs is untested.", "warnings": ["Nothing tests how far the two crystals would react in time, or whether this interface could be grown. Other faces, endings or oxygen contents can give very different values."], "caution": "Some of these results are doubtful; see the notes after them.", "substrate": {"formula": "Cs2HgO2", "space_group": "I4/mmm", "lattice_lengths_A": [4.358, 4.358, 14.579], "face": "(110)", "cells_in_the_ending": 1, "outer_planes_before_relaxing": "Cs₂HgO₂, Cs₂HgO₂ at 3.1 Å", "on_the_relaxed_bare_face": "each element's outermost atom lies at a depth of 0.0 Å for Cs, 0.1 Å for Hg and 0.1 Å for O", "hse06_gap_eV": 3.41, "r2scan_rvv10_gap_without_spin_orbit_coupling_eV": 2.44, "spin_orbit_coupling_included": true, "bare_ionisation_energy_eV": 4.66, "bare_electron_affinity_eV": 1.25}, "film": {"formula": "MoTe2", "space_group": "P2_1/m", "lattice_lengths_A": [6.331, 3.497, 14.167], "face": "(001)", "cells_in_the_ending": 1, "outer_planes_before_relaxing": "Te, Te at 0.6 Å, Mo₂ at 2.1 Å", "on_the_relaxed_bare_face": "each element's outermost atom lies at a depth of 0.0 Å for Te and 1.9 Å for Mo", "note": "The lattice lengths are the unstrained crystal's, and the bare levels the strained film's.", "bare_work_function_eV": 4.82}, "fit": "4 cells of MoTe₂(001) on 2 of Cs₂HgO₂(110), with [100] along [1-10], in 89.8 Å² and 108 atoms; the film is strained by +4.2% and −2.6% in the plane and −1.1% along its normal", "values": {"electron_barrier_eV": 2.66, "hole_barrier_eV": 0.75, "work_of_separation_J_per_m2": 0.29, "shortest_distance_across_A": 3.69, "interface_dipole_eV": 0.91}, "standard_errors": {}, "definitions": {"electron_barrier_eV": "The substrate's conduction edge less the Fermi level.", "hole_barrier_eV": "The Fermi level less the substrate's valence edge.", "work_of_separation_J_per_m2": "The energy to part the interface into two relaxed slabs, with the film still strained.", "shortest_distance_across_A": "The shortest distance between an atom of the substrate and one of the film.", "interface_dipole_eV": "How far joining raises the film's levels against the substrate's, from where a common vacuum level puts them."}, "search": ["the learned potential PET-MAD, with D3's dispersion, relaxed 32 placings of 2 pairs of endings, and has a work of separation of 0.40 J/m² for this one", "Cs₂HgO₂ ends, before relaxing and in one cell of its face, in Cs₂HgO₂, Cs₂HgO₂ at 3.1 Å", "MoTe₂ ends, before relaxing and in one cell of its face, in Te, Te at 0.6 Å, Mo₂ at 2.1 Å"], "other_endings": ["in the same DFT with MoTe₂ ending in another arrangement of the same planes, which ranks 0.01 J/m² behind: electron barrier 2.66 eV, hole barrier 0.75 eV, dipole +0.91 eV and work of separation 0.29 J/m², with a bare work function of 4.82 eV for MoTe₂ and Te–Hg nearest across (its joined cell's furthest atom, of O, moved 0.15 Å; less sure, for a field in a slab)", "another pair of endings ties with the first, in this ranking or in the potential's alone, so its values could have come first"], "bonding": "shortest distance across 3.69 Å (Te–Hg, the film's atom first); contacts within 1.17 times their covalent radii and 0.7 Å of both atoms' shortest: Te–Cs 13.4 per nm² at 3.82–4.34 Å", "structure": {"cell_A": [[6.163, 0.0, 0.0], [0.0, 14.579, 0.0], [0.0, 0.0, 43.2]], "symbols": "Cs Cs Hg O O Cs Cs Hg O O Cs Cs Hg O O Cs Cs Hg O O Cs Cs Hg O O Cs Cs Hg O O Cs Cs Hg O O Cs Cs Hg O O Cs Cs Hg O O Cs Cs Hg O O Cs Cs Hg O O Cs Cs Hg O O Te Te Mo Mo Te Te Te Te Mo Mo Te Te Te Te Mo Mo Te Te Te Te Mo Mo Te Te Te Te Mo Mo Te Te Te Te Mo Mo Te Te Te Te Mo Mo Te Te Te Te Mo Mo Te Te", "substrate_atoms": 60, "positions_from_the_learned_potential_A": [[3.08, 4.85, 6.77], [6.16, 2.45, 6.77], [3.07, 0.01, 6.88], [3.07, 1.97, 6.9], [6.15, 5.33, 6.9], [6.16, 4.89, 9.92], [3.08, 2.41, 9.92], [6.16, 0.0, 9.83], [6.15, 1.97, 9.81], [3.08, 5.33, 9.82], [3.08, 4.89, 13.0], [6.16, 2.4, 13.0], [3.08, 0.0, 13.0], [3.08, 1.98, 13.0], [6.16, 5.31, 13.0], [0.0, 4.89, 16.08], [3.08, 2.4, 16.08], [0.0, 0.0, 16.08], [0.0, 1.98, 16.08], [3.08, 5.31, 16.08], [3.11, 4.88, 19.2], [0.01, 2.44, 19.2], [3.08, 14.57, 19.18], [3.08, 1.95, 19.15], [0.04, 5.32, 19.18], [0.09, 4.89, 22.4], [3.1, 2.44, 22.31], [0.01, 0.02, 22.15], [0.02, 1.98, 22.11], [3.16, 5.35, 22.13], [6.16, 12.14, 6.77], [3.07, 9.74, 6.77], [6.15, 7.3, 6.88], [6.15, 9.26, 6.9], [3.07, 12.62, 6.9], [3.08, 12.17, 9.92], [6.16, 9.7, 9.92], [3.08, 7.29, 9.83], [3.07, 9.26, 9.81], [6.16, 12.62, 9.82], [0.0, 12.18, 13.0], [3.08, 9.69, 13.0], [-0.0, 7.29, 13.0], [0.0, 9.27, 13.0], [3.08, 12.6, 13.0], [3.08, 12.18, 16.08], [6.16, 9.69, 16.08], [3.08, 7.29, 16.08], [3.08, 9.27, 16.08], [6.16, 12.6, 16.08], [0.0, 12.15, 19.19], [3.09, 9.72, 19.2], [0.02, 7.28, 19.19], [0.0, 9.25, 19.16], [3.08, 12.62, 19.17], [3.05, 12.19, 22.38], [0.01, 9.74, 22.35], [3.12, 7.31, 22.18], [3.09, 9.28, 22.13], [6.14, 12.63, 22.11], [1.88, 10.92, 36.43], [4.99, 12.75, 35.86], [1.29, 12.74, 34.49], [3.49, 10.93, 34.28], [5.94, 10.93, 32.95], [2.9, 12.76, 32.34], [5.81, 12.77, 29.44], [2.65, 10.93, 28.84], [0.13, 10.73, 27.63], [4.08, 12.96, 27.45], [1.55, 12.76, 26.21], [4.57, 10.93, 25.66], [1.88, 14.57, 36.43], [4.99, 1.81, 35.86], [1.29, 1.81, 34.49], [3.49, 14.57, 34.28], [5.94, 14.58, 32.95], [2.9, 1.82, 32.34], [5.64, 1.82, 29.62], [2.59, 14.57, 29.1], [0.19, 0.22, 27.59], [3.99, 1.61, 27.45], [1.58, 1.84, 25.92], [4.71, 0.0, 25.43], [1.88, 3.64, 36.43], [4.99, 5.46, 35.86], [1.29, 5.45, 34.49], [3.49, 3.64, 34.28], [5.94, 3.64, 32.95], [2.9, 5.47, 32.34], [5.8, 5.47, 29.45], [2.65, 3.64, 28.84], [0.12, 3.44, 27.63], [4.08, 5.68, 27.45], [1.55, 5.48, 26.22], [4.55, 3.65, 25.66], [1.88, 7.28, 36.43], [4.99, 9.1, 35.86], [1.29, 9.1, 34.49], [3.49, 7.28, 34.28], [5.94, 7.29, 32.95], [2.9, 9.11, 32.34], [5.64, 9.12, 29.64], [2.59, 7.28, 29.11], [0.19, 7.51, 27.61], [4.01, 8.9, 27.45], [1.61, 9.12, 25.94], [4.74, 7.29, 25.43]], "relaxed_positions_A": [[3.08, 4.85, 6.77], [6.16, 2.45, 6.77], [3.07, 0.01, 6.88], [3.07, 1.97, 6.9], [6.15, 5.33, 6.9], [6.16, 4.89, 9.92], [3.08, 2.41, 9.92], [6.16, 0.0, 9.83], [6.15, 1.97, 9.81], [3.08, 5.33, 9.82], [3.08, 4.89, 13.0], [6.16, 2.4, 13.0], [3.08, 0.0, 13.0], [3.08, 1.98, 13.0], [6.16, 5.31, 13.0], [0.0, 4.89, 16.08], [3.08, 2.4, 16.08], [0.0, 0.0, 16.08], [0.0, 1.98, 16.08], [3.08, 5.31, 16.08], [3.11, 4.88, 19.15], [0.01, 2.42, 19.15], [3.09, 14.58, 19.18], [3.09, 1.96, 19.18], [0.04, 5.32, 19.18], [0.09, 4.88, 22.27], [3.09, 2.42, 22.25], [0.01, 0.01, 22.12], [0.01, 1.98, 22.1], [3.16, 5.33, 22.12], [6.16, 12.14, 6.77], [3.07, 9.74, 6.77], [6.15, 7.3, 6.88], [6.15, 9.26, 6.9], [3.07, 12.62, 6.9], [3.08, 12.17, 9.92], [6.16, 9.7, 9.92], [3.08, 7.29, 9.83], [3.07, 9.26, 9.81], [6.16, 12.62, 9.82], [0.0, 12.18, 13.0], [3.08, 9.69, 13.0], [0.0, 7.29, 13.0], [0.0, 9.27, 13.0], [3.08, 12.6, 13.0], [3.08, 12.18, 16.08], [6.16, 9.69, 16.08], [3.08, 7.29, 16.08], [3.08, 9.27, 16.08], [6.16, 12.6, 16.08], [0.01, 12.17, 19.15], [3.1, 9.7, 19.15], [0.03, 7.29, 19.18], [0.02, 9.25, 19.17], [3.08, 12.61, 19.18], [3.07, 12.18, 22.27], [0.06, 9.71, 22.25], [3.13, 7.3, 22.14], [3.13, 9.27, 22.12], [6.15, 12.62, 22.1], [1.79, 10.93, 36.62], [4.9, 12.76, 36.04], [1.2, 12.75, 34.68], [3.4, 10.94, 34.47], [5.85, 10.94, 33.14], [2.81, 12.77, 32.53], [5.72, 12.77, 29.58], [2.6, 10.94, 28.99], [0.14, 10.94, 27.66], [4.1, 12.76, 27.43], [1.65, 12.76, 26.08], [4.68, 10.94, 25.52], [1.79, 14.58, 36.62], [4.9, 1.82, 36.04], [1.2, 1.82, 34.68], [3.4, 14.58, 34.47], [5.85, 14.58, 33.14], [2.81, 1.83, 32.53], [5.73, 1.82, 29.58], [2.59, 14.58, 28.98], [0.14, -0.0, 27.64], [4.1, 1.83, 27.43], [1.65, 1.83, 26.09], [4.66, 0.01, 25.5], [1.79, 3.64, 36.62], [4.9, 5.47, 36.04], [1.2, 5.46, 34.68], [3.4, 3.65, 34.47], [5.85, 3.65, 33.14], [2.81, 5.48, 32.53], [5.72, 5.47, 29.59], [2.6, 3.65, 28.99], [0.15, 3.66, 27.66], [4.1, 5.48, 27.43], [1.65, 5.48, 26.08], [4.68, 3.66, 25.52], [1.79, 7.29, 36.62], [4.9, 9.11, 36.04], [1.2, 9.11, 34.68], [3.4, 7.29, 34.47], [5.85, 7.3, 33.14], [2.81, 9.12, 32.53], [5.73, 9.12, 29.59], [2.6, 7.29, 28.98], [0.14, 7.28, 27.66], [4.1, 9.12, 27.43], [1.65, 9.12, 26.09], [4.69, 7.29, 25.5]], "largest_force_eV_per_A": 0.074}, "notes_on_the_results": {"warnings": ["The slab of Cs₂HgO₂ carries a field, by which its levels are put 0.14 eV higher at the interface than in its middle. The values are less sure for that.", "MoTe₂ has few states at its Fermi level, which its faces, strain or doping can therefore move, and it's calculated without spin–orbit coupling."]}, "run_times": ["structure search with the learned potential PET-MAD and D3 (108 atoms): 228 s on 16 vCPUs (AMD EPYC).", "r²SCAN+rVV10 potentials and edges of a bulk crystal in our DFT code (5 atoms): 7 s on 16 vCPUs (AMD EPYC).", "HSE06 band edges of a bulk crystal in our DFT code (5 atoms): 11 s on 16 vCPUs (AMD EPYC).", "r²SCAN+rVV10 relaxation of a slab in our DFT code, 5 runs (48 to 108 atoms): 45 to 1,296 s each on 16 vCPUs (Intel Xeon).", "r²SCAN+rVV10 single point of a slab in our DFT code, 2 runs (108 atoms): 413 to 686 s each on 60 vCPUs (Intel Xeon).", "r²SCAN+rVV10 single point of a slab in our DFT code, 3 runs (48 to 60 atoms): 138 to 247 s each on 16 vCPUs (Intel Xeon)."]}